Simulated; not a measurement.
{"film": "amorphous In–Ga–Zn oxide (In:Ga:Zn = 5:1:6)", "defect": "one added O", "series": "Added O atoms in amorphous In–Ga–Zn oxide (In:Ga:Zn = 5:1:6), from site to site", "method": "Plane-wave PAW DFT in our DFT code, at the one k-point (¼, ¼, ¼) and at the film's own fixed lattice. r²SCAN found the structures, with the middle of a smooth cutoff at 330 eV in the searches and then at 540 eV. HSE06, DD-PBE0 and HISS are single points at those structures, at 510 eV. DD-PBE0 has 1/ε∞ = 0.256 of exact exchange, by the film's calculated ε∞, and HISS is a double range-separated hybrid. An even number of electrons was relaxed without spin, and then tested for a lower magnetic state in r²SCAN, but in the hybrids only at a peroxide's saddles with a narrow gap. \"HSE06, relaxed\" is no single point, but has each structure converged again in HSE06. At each charge DFT relaxed starting structures about the site. Where a first round of those gave a form of the wanted sort, with an even number of electrons, a learned potential proposed more. The lowest form of that sort was taken, which needn't be the lowest in the cell. Where hops were searched, it then settled, step by step, into any lower minimum that it reaches with its charge kept, either over less than 0.2 eV or, if that minimum is no hop away, by a way no higher than its lowest hop. The film wasn't annealed about it. At −2 the added O is an oxide ion like the rest, and is taken to be the one that is left over when all O are matched to the perfect film's sites by the least movement. At 0 two O are bonded, as a peroxide. The first starts lay within about 3.5 Å of the chosen O, and were followed wherever they relaxed to. The charge −1, which has one hole within 4.2 Å of the added O, was searched from their forms. A single hole counts as trapped if two atoms have at least 0.45 of its spin in r²SCAN, by Hirshfeld's moments. r²SCAN tends to spread a hole, and to distort the film too little about it. It may find none where a hybrid would, and the hybrids' single points may bind one too weakly. That, or a missed form, would make the correlation energy U too low. So a hole was also relaxed in HSE06 directly, with the metals pushed back from one O near the defect, and the spin set there. It began from r²SCAN's lowest minimum, or from the form with no hole, and r²SCAN's starts may include its result. In \"HSE06, relaxed\", levels and comparisons between sites take the lower of the two forms, unless that hole went over 4.2 Å away. Where it's over 0.1 eV the lower, those comparisons leave out the other methods' values that involve this charge, as a film's means always do. They leave out those values in every method where HSE06's hole didn't stay at the defect, and r²SCAN's lies over 0.2 eV above one that spread or went elsewhere. A hop moves the defect by over 1.5 Å, or changes which anions are bonded to each other. It keeps its charge all the way, and in r²SCAN has a barrier back of at least 0.15 eV. Ways on which the charge leaves for a band weren't aimed at, and don't count. An oxide ion often moves by pushing on the next, so any O within 3 Å of it may make that move. But where the spare's own place moves no more than 1.5 Å, it's called a rearrangement, and isn't ranked among the ion's hops. A peroxide's paths were searched without spin, so a lower one on which its two holes part would be missed. A hop's barrier is r²SCAN's highest saddle over the start, with no zero-point energy or correction for images. Where it has several, those within 0.1 eV of that one were tested too, and some lower ones, as where its prefactor is large. So was every saddle at which a peroxide's bond is over 1.6 Å long, or shared with a third O, as the hybrids raise those. Its rate adds the waiting time over any of them that lengthens the wait by a quarter or more in some method. An untested one may still be the slowest. A rate is along that one way, and counts no time in any minimum but the start. A hop's end may fall further. A single hop may be undone, so these aren't the activation energies of diffusion. Climbing-image nudged elastic bands (NEBs) ran towards the likeliest neighbouring minima. A saddle was sought at each hump, and any that converged was relaxed down both sides, until saddles, or NEBs with no hump, joined the two ends, or a few rounds had run. The lowest hops found are given, with each sort of end in turn. Rates are from harmonic transition-state theory with quantum modes and no thermal expansion, times Skodje and Truhlar's tunnelling factor for a parabolic barrier. A prefactor is one saddle's rate divided by exp(−barrier/kT), so it includes the zero-point energy, which the barrier leaves out. Every method's rate has r²SCAN's prefactor, in which any other mode within 15 cm⁻¹ of zero counts as 15. The modes are the whole cell's, at the lower cutoff. Structures and charges are r²SCAN's. A way that was still unjoined after a few rounds of NEBs was dropped, unless those put it under every joined hop, in which case more were run. In, Ga and Zn count as bonded to O, F or N within 2.65, 2.35 and 2.5 Å, and to Cl within 0.35 more. Two anions are bonded within 2.1 Å, or 2.3 with Cl. A metal's count of O leaves out an added O₂. Its bond to O is broken or made if it passes that length by 0.15 Å on both sides.", "film's_making": "The film is modelled by 7 cubic, periodic and stoichiometric cells of 162 atoms, with no surface and no hydrogen of their own. A learned potential cooled each from a melt, at 10 K/ps from 1,900 to 700 K, at no pressure. 1 more of this film's cells was dropped for beginning to crystallise. r²SCAN relaxed the cells to zero pressure, though a cube keeps a shear stress of about 1 GPa, and aged them: it put a vacancy (neutral, and +2) or a proton at each O, or a hydride beside each metal atom, relaxed, undid that and relaxed again, and kept any form that was over 0.04 eV lower with no O–O or metal–metal bond. A wider search can still find lower ones. A sputtered or ALD film isn't made so, and its structure may differ.", "known_errors": "At 14 sites of seven such defects in two compositions, r²SCAN's search was repeated with about twice the starts and paths. Two, of F and Cl in an O's place, found lower starts and hadn't ended. Of the others' 14 lowest barriers, eight stayed within 0.05 eV, and six fell, by 3 to 23%, so a lower hop is often missed. Converged again in cells four times as large, in r²SCAN at the lower cutoff, 13 barriers moved by 0.06 eV (root mean square; 4% of their mean), and one of them by about 20%. Another, which moves 26 atoms, didn't converge there. At the same structures, 94 r²SCAN barriers, none of them O₂'s, differed in VASP by 0.05 eV (root mean square; 4% of their mean), and the oxide ion's by 9%. Against the RPA at the same structures, 131 barriers of F, Cl, N₂ and the oxide ion differed by 8% in r²SCAN, 4% in HSE06, 5% in DD-PBE0 and 14% in HISS (root mean squares, over their mean of 1.3 eV). But 31 of a peroxide were on average 5% under the RPA's in r²SCAN, and 28% over it in HSE06, 33% in DD-PBE0 and 55% in HISS. These defects' prefactors weren't tested, and nor was the harmonic approximation.", "lab_check": "We know of no measured barrier or rate that is surely this defect's, so these values are unchecked.", "cell": {"atoms": "In30 Ga6 Zn36 O90", "side_Å": 12.76, "film's_density_g/cm³": 6.14}, "site": "cell 2, site 145, an O that was chosen at random, apart from its cell's others", "charges": [{"charge": "−2", "start": {"it_is": "an oxide ion", "its_anions": [{"atom": "O", "its_metals_(and_how_many_O_each_has)": "Zn at 1.87 Å (4 O), Zn at 1.94 Å (5 O), Zn at 1.99 Å (4 O), In at 2.40 Å (5 O)", "Bader_charge_e": -1.27}]}, "other_charges'_lowest_forms,_with_electrons_at_the_conduction_edge": {"0": {"away_Å": 5.0, "over_this_start,_with_that_move_but_no_barrier_eV": {"r²SCAN": 1.06, "HSE06": 1.2, "DD-PBE0": 1.85, "HISS": 1.84, "HSE06, relaxed": 1.3}}, "−1": {"away_Å": 0.1, "over_this_start,_with_that_move_but_no_barrier_eV": {"r²SCAN": 0.77, "HSE06": 1.21, "DD-PBE0": 1.55, "HISS": 1.59, "HSE06, relaxed": 1.11}}}, "search": "22 relaxations at neighbouring places, 23 NEBs and 20 saddles, some of which may be the same", "hops": [{"hop": "the spare oxide ion moves on", "the_spare's_place_moves,_whichever_O_takes_it,_by_Å": 6.99, "saddles_on_the_way": 3, "film's_change": {"furthest_move": "O by 2.97 Å", "move_over_0.5_Å": "5 O, 2 In and 2 Zn", "bonds_broken": "4 In–O and 3 Zn–O", "bonds_made": "1 In–O and 6 Zn–O"}, "saddle": {"its_unstable_mode_moves_most": "Zn", "moving_O's_metals": "Ga at 1.93 Å (5 O), In at 2.03 Å (5 O)", "atoms_within_3.5_Å_of_the_moving_O_xyz": "O 0.00 0.00 0.00; Ga 0.72 -1.61 -0.79; In -1.00 -0.80 1.57; Zn 0.66 2.47 0.43; O 0.93 -2.38 1.00; O -0.40 -1.44 -2.33; Zn 2.69 0.76 -0.42; O 2.41 -1.00 -1.26; O -2.20 1.05 1.66; Ga -2.42 1.71 -0.09; O 2.58 0.48 1.52; O -2.84 0.33 -1.21; O -1.11 2.95 -0.46; O 1.98 2.43 -1.02; In -2.46 -1.66 -1.76", "imaginary_wavenumber_cm⁻¹": 40}, "end": {"it_is": "an oxide ion", "its_anions": [{"atom": "O", "its_metals_(and_how_many_O_each_has)": "In at 2.05 Å (5 O), Ga at 2.10 Å (5 O), Zn at 2.16 Å (5 O), Zn at 2.42 Å (5 O)", "Bader_charge_e": -1.29}]}, "end_over_the_start_eV": {"r²SCAN": 0.6, "HSE06": 0.6, "DD-PBE0": 0.61, "HISS": 0.71, "HSE06, relaxed": 0.61}, "barrier_eV": {"r²SCAN": 0.76, "HSE06": 0.72, "DD-PBE0": 0.73, "HISS": 0.83}, "barrier's_range_across_methods": {"eV": 0.11, "percent_of_their_mean": 14}, "zero-point_change_eV": -0.03, "rates": {"100 °C": {"prefactor_THz": 21.0, "log10_of_the_rate_per_second": {"r²SCAN": 3.1, "HSE06": 3.6, "DD-PBE0": 3.4, "HISS": 2.1}, "range_in_decades": 1.4}, "250 °C": {"prefactor_THz": 20.0, "log10_of_the_rate_per_second": {"r²SCAN": 6.0, "HSE06": 6.3, "DD-PBE0": 6.2, "HISS": 5.3}, "range_in_decades": 1.0}, "400 °C": {"prefactor_THz": 19.0, "log10_of_the_rate_per_second": {"r²SCAN": 7.6, "HSE06": 7.9, "DD-PBE0": 7.8, "HISS": 7.1}, "range_in_decades": 0.8}}, "notes": ["At the saddle, a run in relaxed HSE06 failed."]}, {"hop": "the spare oxide ion moves on", "the_spare's_place_moves,_whichever_O_takes_it,_by_Å": 6.09, "saddles_on_the_way": 3, "film's_change": {"furthest_move": "O by 2.71 Å", "move_over_0.5_Å": "12 O, 4 Zn and 1 In", "bonds_broken": "8 In–O, 1 Ga–O and 10 Zn–O", "bonds_made": "7 In–O and 7 Zn–O"}, "saddle": {"its_unstable_mode_moves_most": "O", "moving_O's_metals": "Zn at 1.86 Å (4 O), Zn at 1.89 Å (5 O), In at 2.12 Å (6 O)", "atoms_within_3.5_Å_of_the_moving_O_xyz": "O 0.00 0.00 0.00; Zn -0.36 1.71 -0.63; Zn 0.64 -0.01 1.78; In 0.02 -1.25 -1.72; O 0.20 0.71 -2.73; O 2.60 0.61 1.07; In 2.80 0.14 -1.03; O 2.06 -1.81 -1.17; Zn -1.16 -2.51 1.13; O -0.69 -2.92 -0.69; O -0.92 0.22 3.06; O 0.40 2.41 2.10; O -3.26 0.38 -0.26; O 0.64 -2.86 1.68; O -1.83 2.43 -1.66; Zn 2.25 -2.61 0.57", "imaginary_wavenumber_cm⁻¹": 45}, "end": {"it_is": "an oxide ion", "its_anions": [{"atom": "O", "its_metals_(and_how_many_O_each_has)": "Zn at 1.92 Å (5 O), Zn at 2.03 Å (4 O), Zn at 2.04 Å (4 O), In at 2.15 Å (6 O)", "Bader_charge_e": -1.26}]}, "end_over_the_start_eV": {"r²SCAN": 0.14, "HSE06": 0.02, "DD-PBE0": 0.01, "HISS": -0.21, "HSE06, relaxed": 0.01}, "barrier_eV": {"r²SCAN": 1.04, "HSE06": 0.96, "DD-PBE0": 0.96, "HISS": 0.8, "HSE06, relaxed": 0.94}, "barrier's_range_across_methods": {"eV": 0.25, "percent_of_their_mean": 26}, "zero-point_change_eV": 0.07, "other_saddles_that_slow_it": [{"over_r²SCAN's_highest_eV": {"r²SCAN": -0.01, "HSE06": 0.0, "DD-PBE0": 0.01, "HISS": 0.07}, "imaginary_wavenumber_cm⁻¹": 62, "zero-point_change_eV": 0.04, "prefactor_THz": {"100 °C": 1.1, "250 °C": 1.4, "400 °C": 1.6}}, {"over_r²SCAN's_highest_eV": {"r²SCAN": -0.09, "HSE06": -0.03, "DD-PBE0": -0.02, "HISS": 0.08}, "imaginary_wavenumber_cm⁻¹": 129, "zero-point_change_eV": 0.03, "prefactor_THz": {"100 °C": 2.9, "250 °C": 3.3, "400 °C": 3.6}}], "rates": {"100 °C": {"prefactor_THz": 0.54, "log10_of_the_rate_per_second": {"r²SCAN": -2.5, "HSE06": -1.5, "DD-PBE0": -1.4, "HISS": 0.1, "HSE06, relaxed": -1.2}, "range_in_decades": 2.6}, "250 °C": {"prefactor_THz": 0.79, "log10_of_the_rate_per_second": {"r²SCAN": 1.7, "HSE06": 2.4, "DD-PBE0": 2.4, "HISS": 3.5, "HSE06, relaxed": 2.6}, "range_in_decades": 1.8}, "400 °C": {"prefactor_THz": 0.93, "log10_of_the_rate_per_second": {"r²SCAN": 4.0, "HSE06": 4.5, "DD-PBE0": 4.6, "HISS": 5.4, "HSE06, relaxed": 4.7}, "range_in_decades": 1.4}}, "notes": ["Its rates count the other saddles given too, while the barrier and the prefactor beside them are those of r²SCAN's highest alone. A height over it is from single points at both saddles, as the search left them, with spin tested only at a narrow gap. Relaxed HSE06 takes HSE06's.", "Much of the cell rearranges on the way, so its barrier and prefactor may depend strongly on the cell's size."]}], "barriers_of_the_other_hops_that_were_found,_in_r²SCAN_at_the_lower_cutoff_eV": [1.1, 1.54, 1.93]}, {"charge": "0", "start": {"it_is": "a peroxide ion", "bonds": ["O–O at 1.483 Å"], "its_anions": [{"atom": "O", "its_metals_(and_how_many_O_each_has)": "In at 2.24 Å (6 O), In at 2.31 Å (6 O), Zn at 2.42 Å (5 O)", "Bader_charge_e": -0.69}, {"atom": "O", "its_metals_(and_how_many_O_each_has)": "In at 2.20 Å (6 O), In at 2.31 Å (6 O), In at 2.35 Å (5 O)", "Bader_charge_e": -0.74}]}, "other_charges'_lowest_forms,_with_electrons_at_the_conduction_edge": {"−1": {"away_Å": 5.0, "over_this_start,_with_that_move_but_no_barrier_eV": {"r²SCAN": -0.29, "HSE06": 0.01, "DD-PBE0": -0.3, "HISS": -0.24, "HSE06, relaxed": -0.18}}, "−2": {"away_Å": 5.0, "over_this_start,_with_that_move_but_no_barrier_eV": {"r²SCAN": -1.06, "HSE06": -1.2, "DD-PBE0": -1.85, "HISS": -1.84, "HSE06, relaxed": -1.3}}}, "search": "36 relaxations at neighbouring places, 18 NEBs and 21 saddles, some of which may be the same", "hops": [{"hop": "the O–O bond passes to another pair of O", "saddles_on_the_way": 2, "film's_change": {"furthest_move": "O by 1.87 Å", "move_over_0.5_Å": "3 O", "bonds_broken": "1 In–O and 2 Zn–O", "bonds_made": "1 In–O"}, "saddle": {"its_unstable_mode_moves_most": "O", "bonds": ["O–O at 1.904 Å"], "its_anions": [{"atom": "O", "its_metals_(and_how_many_O_each_has)": "In at 2.19 Å (5 O), In at 2.19 Å (5 O), In at 2.22 Å (6 O)", "Bader_charge_e": -0.97}, {"atom": "O", "its_metals_(and_how_many_O_each_has)": "Zn at 2.10 Å (4 O), In at 2.18 Å (6 O), In at 2.62 Å (6 O)", "Bader_charge_e": -0.69}], "moving_O's_metals": "Zn at 2.10 Å (4 O), In at 2.18 Å (6 O), In at 2.62 Å (6 O)", "atoms_within_3.5_Å_of_the_moving_O_xyz": "O 0.00 0.00 0.00; O 0.84 -1.23 1.19; Zn 1.62 1.27 0.38; O -1.59 1.28 -0.73; In -1.25 -1.68 0.58; In 0.25 0.59 -2.55; O -1.63 -0.12 2.17; In -1.53 1.95 1.31; O 2.11 1.09 -1.52; O 0.49 2.63 1.20; O 1.05 -1.44 -2.50; In 0.24 -0.61 3.20; O -3.07 -1.41 -0.42; O -1.03 -3.16 -0.93", "imaginary_wavenumber_cm⁻¹": 359}, "end": {"it_is": "a peroxide ion", "bonds": ["O–O at 1.500 Å"], "its_anions": [{"atom": "O", "its_metals_(and_how_many_O_each_has)": "Zn at 2.07 Å (4 O), In at 2.20 Å (6 O)", "Bader_charge_e": -0.67}, {"atom": "O", "its_metals_(and_how_many_O_each_has)": "In at 2.14 Å (5 O), In at 2.18 Å (5 O), In at 2.35 Å (6 O)", "Bader_charge_e": -0.75}]}, "end_over_the_start_eV": {"r²SCAN": 0.88, "HSE06": 0.91, "DD-PBE0": 0.92, "HISS": 0.95, "HSE06, relaxed": 0.89}, "barrier_eV": {"r²SCAN": 1.61, "HSE06": 2.14, "DD-PBE0": 2.17, "HISS": 2.56, "HSE06, relaxed": 2.14}, "barrier's_range_across_methods": {"eV": 0.96, "percent_of_their_mean": 45}, "zero-point_change_eV": -0.07, "rates": {"100 °C": {"prefactor_THz": 800.0, "log10_of_the_rate_per_second": {"r²SCAN": -6.8, "HSE06": -14.0, "DD-PBE0": -14.5, "HISS": -19.7, "HSE06, relaxed": -14.0}, "range_in_decades": 12.9}, "250 °C": {"prefactor_THz": 610.0, "log10_of_the_rate_per_second": {"r²SCAN": -0.7, "HSE06": -5.8, "DD-PBE0": -6.2, "HISS": -9.9, "HSE06, relaxed": -5.9}, "range_in_decades": 9.2}, "400 °C": {"prefactor_THz": 540.0, "log10_of_the_rate_per_second": {"r²SCAN": 2.7, "HSE06": -1.3, "DD-PBE0": -1.5, "HISS": -4.4, "HSE06, relaxed": -1.3}, "range_in_decades": 7.2}}, "notes": ["At the saddle, in HISS, it's at least partly spin-polarised, though the structure was found without spin."]}], "barriers_of_the_other_hops_that_were_found,_in_r²SCAN_at_the_lower_cutoff_eV": [1.61, 1.71, 1.84, 2.0, 2.48, 2.71], "notes": ["In r²SCAN, HSE06, DD-PBE0, HISS and relaxed HSE06, another charge's lowest form lies under the top of every hop that was found, so it may sooner change its charge in a film that has free electrons. Doing so in place may take more."]}], "note_on_the_runs": "A run of rough relaxations has up to four, with the time of all and the steps of the longest.", "run_times": ["rough r²SCAN relaxations of a search, in our DFT code, 15 runs (163 atoms): 413 to 3,434 s each on 4 vCPUs (AMD EPYC, Intel Xeon).", "rough r²SCAN bands, with their saddles and descents, in our DFT code, 41 runs (163 atoms): 253 to 8,961 s each on 4 vCPUs (AMD EPYC, Intel Xeon).", "r²SCAN saddle search and single point, in our DFT code, 3 runs (163 atoms): 179 to 646 s each on 8 vCPUs (AMD EPYC, Intel Xeon).", "single points in HSE06, DD-PBE0, HISS, with the search for lower states, in our DFT code, 6 runs (163 atoms): 38 to 186 s each on one H100.", "r²SCAN relaxation and single point, in our DFT code, 3 runs (163 atoms): 154 to 358 s each on 8 vCPUs (AMD EPYC, Intel Xeon).", "HSE06 relaxation and single point, in our DFT code, 3 runs (163 atoms): 25 to 32 s each on one H100.", "the whole cell's rough r²SCAN force constants, by finite differences, in our DFT code, 7 runs (163 atoms): 193 to 216 s each on one H100.", "HSE06 saddle search and single point, in our DFT code, 2 runs (163 atoms): 43 to 46 s each on one H100.", "single points in r²SCAN, HSE06, DD-PBE0, HISS, with the search for lower states, in our DFT code, 3 runs (163 atoms): 45 to 73 s each on one H100."]}